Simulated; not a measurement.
{"property": "segregation of a dopant, solute or vacancy to a planar fault", "host": "GaN", "host_structure": "wurtzite", "fault": "extrinsic stacking fault on (0 0 0 1)", "guest": "Sc on a site of Ga, neutral", "series": ["Guests on sites of Ga at the extrinsic stacking fault on (0 0 0 1) in wurtzite GaN"], "definition": "A segregation energy is that of the cell with the guest at a site, less that with it at the reference, 13.9 Å from the fault's middle. A negative one means that the fault binds the guest. The record is for this charge alone, which needn't be the stable one.", "method": "r²SCAN, with plane waves and PAW, in a fixed periodic cell of 264 sites, in which the faults lie 29 Å apart and the guest 11.0 Å from its images. The learned potential PET-MAD, which knows no charge, relaxed 24 starts, with the guest or its neighbours pushed off each site. r²SCAN relaxed every atom, from each ideal site, shaken and without symmetry. The plane waves faded out smoothly about a cutoff of 510 eV, with Gaussian smearing of 0.01 eV, and energies are taken to zero width. The k-mesh was 2×2×1, shifted off Γ. The DFT code's search for lower electronic states ran on each final structure, and included magnetic ones. HSE06 and PBEsol repeated the main sites as single points on r²SCAN's structures, at 480 and 480 eV. The structures were scaled by 1.000 for PBEsol, which brings the pure host to that functional's own volume. There is no spin–orbit coupling, and no vibration or temperature. Neighbours are listed out to 2.37 Å, or to 1.22 times the nearest one's distance if that is more.", "known_errors": "No segregation energy has been checked against a measurement. Wider or longer cells moved ten guests' energies by 0.003 eV (3%) on average, and at most by 0.019. A search with about three times the starts, and harder shakes, changed one of 32 cases drawn at random by over 0.01 eV: an interstitial H, by 0.08. None of those guests had a lone pair.", "segregation_energy_on_the_site_nearest_the_fault's_middle_eV": {"r2SCAN": 0.109, "HSE06": 0.102, "PBEsol": 0.104}, "agreement": "The methods agree on the sign. They span 0.007, or 7% of their mean size.", "lowest_site_near_the_fault": {"height_ang": -3.57, "segregation_energy_eV": {"r2SCAN": 0.018, "HSE06": 0.016, "PBEsol": 0.022}}, "sites": [{"height_ang": -0.98, "segregation_energy_eV": {"r2SCAN": 0.109, "HSE06": 0.102, "PBEsol": 0.104}, "r2SCAN": {"without_the_guest": {"stacking": "cubic", "neighbours_ang": "3 N at 1.947, 1 N at 1.953", "bader_charge_e": 1.66}, "neighbours_ang": "3 N at 2.054, 1 N at 2.064", "move_off_the_site_ang": 0.0, "bader_charge_e": 1.89, "gap_on_a_mesh_that_misses_the_band_edges_eV": 2.93}}, {"height_ang": 1.62, "segregation_energy_eV": {"r2SCAN": 0.101, "HSE06": 0.094, "PBEsol": 0.095}, "r2SCAN": {"without_the_guest": {"stacking": "cubic", "neighbours_ang": "3 N at 1.947, 1 N at 1.953", "bader_charge_e": 1.66}, "neighbours_ang": "3 N at 2.054, 1 N at 2.063", "move_off_the_site_ang": 0.0, "bader_charge_e": 1.89, "gap_on_a_mesh_that_misses_the_band_edges_eV": 2.94}}, {"height_ang": -3.57, "segregation_energy_eV": {"r2SCAN": 0.018, "HSE06": 0.016, "PBEsol": 0.022}, "r2SCAN": {"without_the_guest": {"stacking": "cubic", "neighbours_ang": "3 N at 1.946, 1 N at 1.954", "bader_charge_e": 1.66}, "neighbours_ang": "3 N at 2.054, 1 N at 2.076", "move_off_the_site_ang": 0.04, "bader_charge_e": 1.9, "gap_on_a_mesh_that_misses_the_band_edges_eV": 2.94}}, {"height_ang": 4.21, "segregation_energy_eV": {"r2SCAN": 0.093}, "r2SCAN": {"without_the_guest": {"stacking": "hexagonal", "neighbours_ang": "4 N at 1.949", "bader_charge_e": 1.66}, "neighbours_ang": "4 N at 2.056", "move_off_the_site_ang": 0.0, "bader_charge_e": 1.89, "gap_on_a_mesh_that_misses_the_band_edges_eV": 2.94}}, {"height_ang": 11.99, "segregation_energy_eV": {"r2SCAN": 0.0}, "r2SCAN": {"without_the_guest": {"stacking": "hexagonal", "neighbours_ang": "4 N at 1.948", "bader_charge_e": 1.67}, "neighbours_ang": "3 N at 2.056, 1 N at 2.069", "move_off_the_site_ang": 0.04, "bader_charge_e": 1.9, "gap_on_a_mesh_that_misses_the_band_edges_eV": 2.92}}, {"height_ang": -13.94, "role": "the reference", "stands_at_eV": 0.0, "r2SCAN": {"without_the_guest": {"stacking": "hexagonal", "neighbours_ang": "4 N at 1.948", "bader_charge_e": 1.67}, "neighbours_ang": "3 N at 2.056, 1 N at 2.069", "move_off_the_site_ang": 0.04, "bader_charge_e": 1.9, "gap_on_a_mesh_that_misses_the_band_edges_eV": 2.92}}], "change_in_the_fault's_energy_for_each_percent_of_those_sites_mJ_per_m2": {"about": "It's an estimate for dilute guests spread at random, with no segregation. One part sums the energies on the 4 atomic planes of Ga nearest the fault, and is uncertain by about 0.4, from the reference alone. The other is from the fault's own stress, as each per cent changes the lattice by +0.083%, taken as alike along all axes.", "r2SCAN": 6.3, "its_parts": {"from_the_sites": 5.9, "from_the_lattice": 0.5}}, "relaxation_volume_at_the_reference_from_the_cell's_pressure_r2SCAN_ang3": 5.7, "clean_fault_r2SCAN": {"energy_mJ_per_m2": 78.7, "expansion_along_the_normal_ang": 0.013, "volume_for_each_site_ang3": 11.38}, "perfect_crystal_r2SCAN": {"space_group": "P6_3mc (186)", "unstrained_cell_to_which_the_indices_refer": {"a_ang": 3.184, "b_ang": 3.184, "c_ang": 5.184, "alpha": 90.0, "beta": 90.0, "gamma": 120.0}, "bulk_modulus_at_fixed_shape_and_sites_GPa": 197, "unstrained_gap_eV": 2.37}, "structures_r2SCAN": {"about": "The atoms are those nearest the guest, in Å from it, with z along the fault's normal.", "cell_ang": [[9.551, -5.514, 0.0], [0.0, 11.029, 0.0], [0.0, 0.0, 28.526]], "at_a_height_of_-0.98_ang": ["Sc 0.000 0.000 0.000", "N -1.678 -0.969 -0.679", "N 0.000 1.938 -0.679", "N 1.679 -0.969 -0.679", "N 0.000 0.000 2.064", "Ga 1.601 2.785 -0.003", "Ga 3.212 -0.006 -0.003", "Ga -1.612 -2.779 -0.003", "Ga 1.612 -2.779 -0.003", "Ga -3.212 -0.006 -0.003", "Ga -1.600 2.785 -0.003", "Ga -1.612 -0.931 -2.620", "Ga 0.000 1.862 -2.620", "Ga 1.613 -0.931 -2.620", "Ga 1.603 0.925 2.629", "Ga 0.000 -1.851 2.629", "Ga -1.603 0.925 2.629"], "at_the_reference": ["Sc 0.000 0.000 0.000", "N -1.692 -0.977 -0.639", "N 1.692 -0.977 -0.638", "N 0.000 1.954 -0.639", "N 0.000 0.000 2.069", "N 0.000 0.000 -3.163", "Ga -1.620 -0.936 -2.573", "Ga 1.620 -0.936 -2.573", "Ga 0.000 1.871 -2.573", "Ga -3.216 -0.009 0.038", "Ga -1.601 2.790 0.038", "Ga 1.601 2.790 0.037", "Ga 3.217 -0.009 0.038", "Ga -1.615 -2.782 0.038", "Ga 1.616 -2.782 0.038", "Ga -1.600 -0.924 2.654", "Ga 0.000 1.847 2.654", "Ga 1.600 -0.924 2.654"]}, "run_times": ["r²SCAN relaxation of the perfect crystal, in the DFT code (4 atoms): 12 s on 8 vCPUs (AMD EPYC).", "r²SCAN relaxation of a fault, with single points of it and of the perfect crystal, in the DFT code (22 atoms): 70 s on 16 vCPUs (AMD EPYC).", "a search of a guest's sites and forms on the learned potential PET-MAD (264 atoms): 110 s on 16 vCPUs (AMD EPYC).", "r²SCAN runs of the wide cell without a guest, in the DFT code, 2 runs (264 atoms): 86 to 280 s each on 16 vCPUs (AMD EPYC, Intel Xeon).", "r²SCAN relaxation and single point of a guest at one site, in the DFT code, 6 runs (264 atoms): 501 to 1,679 s each on 16 vCPUs (AMD EPYC, AMD EPYC 9R45, Intel Xeon 6975P-C, Intel Xeon Platinum 8488C).", "HSE06 single points on r²SCAN's structures, in the DFT code (264 atoms): 118 s on one H100.", "PBEsol search for the perfect crystal's volume, in the DFT code (4 atoms): 4 s on 8 vCPUs (AMD EPYC).", "PBEsol single points on r²SCAN's structures, in the DFT code, 4 runs (264 atoms): 264 to 767 s each on 16 vCPUs (AMD EPYC, Intel Xeon)."]}